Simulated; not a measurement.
{"subject": "Segregation of Ni to the (21-31) twin boundary of Ru (hcp)", "series": ["Guests at the (21-31) twin boundary of Ru (hcp), in which the guest changes", "Ni at the grain boundaries of Ru (hcp), in which the boundary changes", "Ni at the (21-31) twin boundary of hcp metals, in which the host changes"], "method": "Plane-wave PAW r²SCAN, at a cutoff of 480 eV, with no spin–orbit coupling, zero-point energy or entropy. The periodic cell has 168 sites and one guest for every 0.93 nm² of the boundary, 8.9 Å from its images. Its size is fixed, and its second boundary, whose atoms are held, is 12.4 Å away. The learned potential PET-MAD proposed forms at the boundary from 31 starts. r²SCAN relaxed 7 of those forms, mostly the likeliest to be lowest. The perfect crystal, in a cell of 96 sites, was searched likewise. The starts had the guest both on sites and in holes, and an atom that it replaces goes to the perfect crystal. A guest beside a vacancy wasn't tried, and a large one may lie lower there. Relaxations ran to 0.015 eV/Å, looser than the program's default, on 4 k-points with a Gaussian smearing of 0.25 eV. Each energy is a single point on 25 k-points, at a smearing of 0.15 eV, with a search for lower electronic states, extrapolated to no smearing. In those the program solves a few k-points and interpolates to the rest, which isn't its default, and the search's trials take a coarser mesh. The other cells' meshes are about as dense. The other methods are such single points on r²SCAN's lowest structures, scaled to their own volume of Ru: PBEsol (360 eV, lengths × 0.9954) and RPBE (360 eV, lengths × 1.0116). Neighbours are an element's atoms up to 1.25 times as far as its nearest. A segregation energy is a form's energy less that of the guest's lowest form in the perfect crystal, so a negative one means that the boundary binds it. Whether the guest would dissolve or precipitate isn't tested.", "known_errors": "In our tests on 14 cases in metals, twice the area moved the lowest segregation energy by 0.04 eV on average (6% of the mean size, and at most 0.20 eV), and the change in the work of separation by 0.05 eV on average (5% of the mean size, and at most 0.39 eV). Harder searches on other potentials found a form over 0.05 eV lower, in the bulk or at the boundary, in none of 40 random cases, and on the faces in 1 of 40.", "lab_check": "This sort missed its lab check, of segregation energies in metals. Differences between guests' enthalpies in one metal were off by 0.43 eV, or 139% of their measured size. The median of three of our higher-energy boundaries stood for a polycrystal. Ours is the lowest site's energy at 0 K, while a measurement is made hot, and averages over many sites.", "clean_boundary": {"method": "r²SCAN", "crystal": "hcp", "disorientation_deg": 31.92, "energy_J_m2": 1.965, "excess_volume_A": 0.3, "work_of_separation_J_m2": 5.08, "roomiest_hole_radius_A": 2.09, "roomiest_hole_radius_in_the_bulk_A": 1.89, "repeat_in_coincidence_cells": 1, "found_by": "A search of 1,665 trials on interatomic potentials, ranked by the learned PET-MAD, varied the grains' slide, the boundary's number of atoms and its repeat, at the crystal's composition. r²SCAN relaxed the lowest candidates, and this is the lowest of those that ended soundly, or the simplest that ties with it."}, "in_the_perfect_crystal": [{"form": "in place of Ru", "r²SCAN": {"site_without_the_guest": {"neighbours": "12 Ru at a mean 2.67 Å", "Voronoi_volume_A3": 13.5}, "guest_to_neighbours_A": {"Ru": [2.63, 2.63, 2.63, 2.63, 2.63, 2.63, 2.69, 2.69, 2.69, 2.69, 2.69, 2.7]}, "guest_Voronoi_volume_A3": 13.3, "largest_move_of_the_host_A": 0.02, "guest_Bader_charge_e": 0.01, "guest_Hirshfeld_moment_muB": 0.0}, "PBEsol": {"guest_Hirshfeld_moment_muB": 0.0}, "RPBE": {"guest_Hirshfeld_moment_muB": 0.0}}], "at_the_boundary": [{"form": "in place of Ru, 0.9 Å from the plane", "such_places_per_nm2": 3.21, "r²SCAN": {"site_without_the_guest": {"neighbours": "10 Ru at a mean 2.63 Å", "Voronoi_volume_A3": 14.2}, "guest_to_neighbours_A": {"Ru": [2.36, 2.54, 2.55, 2.56, 2.58, 2.58, 2.64, 2.65, 2.68, 2.8]}, "guest_Voronoi_volume_A3": 13.5, "largest_move_of_the_host_A": 0.08, "guest_Bader_charge_e": -0.02, "guest_Hirshfeld_moment_muB": 0.0, "segregation_energy_eV": -0.58}, "PBEsol": {"guest_Hirshfeld_moment_muB": 0.0}, "RPBE": {"guest_Hirshfeld_moment_muB": 0.0}}, {"form": "in place of Ru, 1.3 Å from the plane", "such_places_per_nm2": 3.21, "r²SCAN": {"site_without_the_guest": {"neighbours": "10 Ru at a mean 2.61 Å", "Voronoi_volume_A3": 13.8}, "guest_to_neighbours_A": {"Ru": [2.35, 2.51, 2.53, 2.55, 2.57, 2.57, 2.57, 2.64, 2.67, 2.82]}, "guest_Voronoi_volume_A3": 13.2, "largest_move_of_the_host_A": 0.09, "guest_Bader_charge_e": -0.03, "guest_Hirshfeld_moment_muB": 0.0, "segregation_energy_eV": -0.55}}, {"form": "in place of Ru, 0.6 Å from the plane", "such_places_per_nm2": 3.21, "r²SCAN": {"site_without_the_guest": {"neighbours": "10 Ru at a mean 2.65 Å", "Voronoi_volume_A3": 14.7}, "guest_to_neighbours_A": {"Ru": [2.46, 2.55, 2.57, 2.59, 2.59, 2.6, 2.64, 2.66, 2.74, 2.79]}, "guest_Voronoi_volume_A3": 14.2, "largest_move_of_the_host_A": 0.07, "guest_Bader_charge_e": 0.0, "guest_Hirshfeld_moment_muB": 0.0, "segregation_energy_eV": -0.42}}, {"form": "in place of Ru, 1.7 Å from the plane", "such_places_per_nm2": 3.21, "r²SCAN": {"site_without_the_guest": {"neighbours": "11 Ru at a mean 2.63 Å", "Voronoi_volume_A3": 13.3}, "guest_to_neighbours_A": {"Ru": [2.44, 2.53, 2.54, 2.56, 2.57, 2.57, 2.59, 2.64, 2.67, 2.68, 2.89]}, "guest_Voronoi_volume_A3": 12.9, "largest_move_of_the_host_A": 0.09, "guest_Bader_charge_e": -0.03, "guest_Hirshfeld_moment_muB": 0.0, "segregation_energy_eV": -0.42}}, {"form": "in place of Ru, 3.1 Å from the plane (the tightest site)", "such_places_per_nm2": 3.21, "r²SCAN": {"site_without_the_guest": {"neighbours": "12 Ru at a mean 2.65 Å", "Voronoi_volume_A3": 13.2}, "guest_to_neighbours_A": {"Ru": [2.57, 2.58, 2.59, 2.62, 2.63, 2.63, 2.64, 2.65, 2.67, 2.67, 2.69, 2.69]}, "guest_Voronoi_volume_A3": 13.0, "largest_move_of_the_host_A": 0.06, "guest_Bader_charge_e": 0.0, "guest_Hirshfeld_moment_muB": 0.0, "segregation_energy_eV": -0.34}}, {"form": "in place of Ru, 3.5 Å from the plane", "such_places_per_nm2": 3.21, "r²SCAN": {"site_without_the_guest": {"neighbours": "12 Ru at a mean 2.66 Å", "Voronoi_volume_A3": 13.3}, "guest_to_neighbours_A": {"Ru": [2.56, 2.58, 2.61, 2.61, 2.62, 2.63, 2.63, 2.64, 2.65, 2.66, 2.76, 2.83]}, "guest_Voronoi_volume_A3": 13.1, "largest_move_of_the_host_A": 0.08, "guest_Bader_charge_e": 0.02, "guest_Hirshfeld_moment_muB": 0.0, "segregation_energy_eV": -0.28}}, {"form": "in place of Ru, 0.6 Å from the plane (the roomiest site)", "such_places_per_nm2": 3.21, "r²SCAN": {"site_without_the_guest": {"neighbours": "10 Ru at a mean 2.72 Å", "Voronoi_volume_A3": 15.6}, "guest_to_neighbours_A": {"Ru": [2.5, 2.53, 2.56, 2.62, 2.63, 2.67, 2.72, 2.78, 2.85, 3.05]}, "guest_Voronoi_volume_A3": 15.1, "largest_move_of_the_host_A": 0.07, "guest_Bader_charge_e": 0.04, "guest_Hirshfeld_moment_muB": 0.0, "segregation_energy_eV": -0.12}}], "lowest_form": {"segregation_energy_eV": {"r²SCAN": -0.58, "PBEsol": -0.61, "RPBE": -0.52}, "agreement": "The methods agree on the sign. In r²SCAN, PBEsol and RPBE the boundary binds the guest. They span 0.09 eV, or 15% of the largest."}, "cohesion": {"method": "The cell is parted at the weakest cut that was found for the clean boundary (others may be as weak) by 13 Å of vacuum, with a dipole correction, and relaxed. The change in the work of separation is the guest's energy on the faces less that in its lowest form at the boundary (Rice and Wang's measure), so a positive one strengthens it and a negative one embrittles it. This is ideal brittle parting, with no plasticity, and it matters only as far as the guest gathers there. r²SCAN relaxed 3 of the potential's forms on the faces.", "lab_check": "This sort passed its lab check, of the sign of a guest's effect on cohesion in metals. Most of those measurements are loose, and the size of the change is unchecked.", "doubts": ["Some of these results are doubtful; see the notes after them."], "with_the_guest_in_its_lowest_form_on_or_just_under_either_face": {"form": "in place of Ru, 0.2 Å beneath the outermost plane of a face", "r²SCAN": {"site_without_the_guest": {"neighbours": "7 Ru at a mean 2.62 Å"}, "guest_to_neighbours_A": {"Ru": [2.47, 2.51, 2.54, 2.55, 2.6, 2.63, 2.65]}, "largest_move_of_the_host_A": 0.04, "guest_Bader_charge_e": -0.01, "guest_Hirshfeld_moment_muB": 0.18, "change_in_work_function_eV": 0.01, "segregation_energy_eV": -0.89}, "PBEsol": {"guest_Hirshfeld_moment_muB": 0.0}, "RPBE": {"guest_Hirshfeld_moment_muB": 0.0}, "change_in_work_of_separation_eV_per_guest": {"r²SCAN": -0.3, "PBEsol": -0.34, "RPBE": -0.35}, "at_this_coverage": {"r²SCAN": {"J_m2": -0.05, "percent_of_the_clean_work": -1.0}}, "agreement": "The methods agree on the sign. In r²SCAN, PBEsol and RPBE it lowers the work of separation of the boundary. They span 0.05 eV, or 14% of the largest."}, "with_the_guest_left_where_that_cut_finds_it": "the same form", "notes_on_the_results": {"doubts": ["In r²SCAN, on the faces, the cell without the guest is magnetic, which may be an artefact."]}}, "structure": {"about": "The lowest form at the boundary, relaxed in r²SCAN, in Å, from the guest outwards. The boundary is normal to z.", "cell": [[8.669, 6.17, 0.0], [-6.474, 6.17, 0.0], [0.0, 0.0, 24.867]], "atoms": "Ni 0.00 0.00 0.00; Ru 0.48 -0.41 -2.28; Ru -0.66 -0.24 2.44; Ru 0.78 1.89 1.52; Ru -2.47 0.22 0.66; Ru -0.92 2.37 -0.44; Ru 1.12 -1.89 1.36; Ru 2.55 0.19 0.67; Ru -1.36 -2.19 0.58; Ru -2.07 -0.71 -1.55; Ru 1.76 1.80 -1.22; Ru 2.95 -0.72 -1.59; Ru -1.75 2.15 2.25; Ru 1.86 0.06 3.16; Ru -1.38 1.25 -3.16; Ru 0.51 -3.77 -0.44; Ru -3.29 1.80 -1.22; Ru 1.54 -2.75 -2.39; Ru -0.99 -2.54 -3.06; Ru 0.12 3.41 -2.39; Ru 1.15 1.52 -3.88; Ru 3.69 -2.20 0.56; Ru 0.07 1.71 4.13; Ru -3.18 0.05 3.15; Ru 0.43 -2.06 3.97; Ru -0.32 4.27 1.38; Ru -2.09 -2.35 3.24; Ru 3.31 2.15 2.24; Ru -3.94 -1.89 1.40; Ru 2.25 3.96 0.58; Ru -0.32 -4.02 2.25; Ru 2.28 -0.84 -4.13; Ru 4.13 2.42 -0.45; Ru -0.26 -0.55 -4.80; Ru -4.27 1.90 1.51; Ru -1.84 -4.38 -1.23; Ru 2.95 -2.35 3.24; Ru 3.67 1.25 -3.17; Ru 4.37 -0.24 2.46; Ru -5.04 -0.04 -0.08; Ru -3.49 -2.75 -2.40; Ru 5.05 -0.02 -0.09; Ru -2.76 -0.84 -4.14; Ru -4.55 -0.43 -2.34; Ru -1.37 -0.41 5.00; Ru 1.53 3.81 3.23; Ru -2.83 -4.25 1.49; Ru -2.42 3.63 -3.06; Ru 2.64 3.63 -3.06; Ru -3.90 1.53 -3.90; Ru -2.45 2.01 4.85; Ru -1.00 4.11 3.98; Ru 0.82 -2.96 -4.94; Ru 1.15 -0.10 5.72; Ru 2.60 2.00 4.84; Ru 0.05 -4.92 -3.17; Ru 1.52 5.44 -1.58; Ru -0.60 3.20 -4.94; Ru 5.54 -0.43 -2.34; Ru -1.04 -5.96 0.68; Ru -5.71 -0.24 2.47; Ru 3.68 -0.41 5.01; Ru -2.06 1.10 -5.80; Ru -4.62 -2.06 3.98; Ru -1.02 -4.16 4.85; Ru -1.69 -2.67 -5.67; Ru -2.46 -4.64 -3.89; Ru 2.98 1.10 -5.79; Ru -4.98 1.71 4.13; Ru 0.46 1.39 -6.55; Ru 2.23 -2.52 5.87; Ru 5.12 1.72 4.12; Ru 0.87 5.32 -4.15; Ru 4.78 -0.55 -4.82; Ru -3.90 -0.10 5.72; Ru 1.93 3.49 -5.67; Ru 1.53 -1.03 -6.69; Ru -0.67 1.54 6.75; Ru 0.80 3.65 5.87; Ru -2.82 -2.52 5.87; Ru -0.29 -2.23 6.62; Ru 3.36 -2.67 -5.66; Ru -4.22 -2.96 -4.95; Ru -5.31 -0.55 -4.83; Ru -0.99 -0.72 -7.40; Ru 6.91 0.06 3.15; Ru -3.51 -1.03 -6.69; Ru -0.64 -5.07 -5.80; Ru -2.09 -0.58 7.59; Ru -1.72 3.94 6.62; Ru 1.87 1.84 7.47; Ru -4.59 1.39 -6.55; Ru -6.42 -0.41 5.02; Ru 2.96 -0.58 7.59; Ru 4.38 1.54 6.75; Ru 0.08 -3.14 -7.57; Ru 0.76 -4.63 6.75; Ru -1.34 3.03 -7.57; Ru 0.41 -0.28 8.28; Ru -3.18 1.84 7.47; Ru 3.33 3.94 6.63; Ru 6.19 -0.10 5.72; Ru 0.11 5.14 -6.69; Ru 4.05 -0.72 -7.41; Ru 5.50 1.39 -6.55; Ru 2.25 0.92 -8.44; Ru -1.75 -4.33 7.47; Ru -2.80 0.92 -8.44; Ru 3.70 3.03 -7.57; Ru 1.18 3.32 -8.29; Ru 1.54 -2.66 8.53; Ru -2.44 -2.85 -8.29; Ru 2.61 -2.85 -8.29; Ru 0.12 3.51 8.53; Ru -0.28 1.21 -9.17; Ru 0.81 -1.19 -9.27; Ru -4.64 -0.28 8.28; Ru 1.53 5.59 7.59; Ru -1.36 1.41 9.35; Ru -6.04 -0.72 -7.41; Ru -3.50 -2.66 8.53; Ru -0.97 -2.38 9.25; Ru 5.46 -0.28 8.28; Ru -1.37 -5.25 -8.44; Ru -1.71 -0.90 -9.95; Ru 3.69 1.41 9.35; Ru 1.15 1.63 10.03; Ru -4.23 -1.19 -9.27; Ru 2.65 3.79 9.26; Ru 2.22 -0.70 10.09; Ru 4.08 -2.38 9.26; Ru 4.77 1.21 -9.17; Ru 0.07 -4.76 9.35; Ru -2.83 -0.70 10.09; Ru 3.34 -0.90 -9.96; Ru -5.32 1.21 -9.17; Ru -0.62 -3.29 -10.17; Ru -2.05 2.88 -10.17; Ru -0.24 -0.40 10.86; Ru -3.90 1.63 10.03; Ru 3.00 2.88 -10.17; Ru 5.86 -1.19 -9.27; Ru 1.56 0.76 -11.03; Ru -2.47 -4.54 10.03; Ru 0.47 3.14 -10.92; Ru 1.91 5.27 -9.96; Ru 1.89 -3.03 -10.92; Ru 0.79 5.47 10.09; Ru -3.48 0.76 -11.03; Ru 0.90 -2.93 11.21; Ru -0.53 3.24 11.21; Ru -3.15 -3.03 -10.92; Ru 0.08 -1.35 -11.75; Ru 4.81 -0.40 10.86; Ru -1.00 1.06 -11.85; Ru -5.28 -0.40 10.86; Ru -4.15 -2.93 11.21; Ru 2.16 2.62 12.00; Ru 4.04 1.06 -11.85; Ru -1.46 -3.55 12.00; Ru -2.89 2.62 12.00; Ru -2.39 -1.09 12.34; Ru 2.66 -1.09 12.34; Ru -4.97 -1.35 -11.75; Ru 6.61 0.76 -11.03; Ru 5.13 -1.35 -11.75; Ru -6.05 1.06 -11.85; Ru 1.23 5.08 12.34"}, "run_times": ["relaxations with the learned potential PET-MAD, which propose the guest's sites, 3 runs (96 to 168 atoms): 150 to 174 s each on 16 vCPUs (AMD EPYC).", "r²SCAN relaxation, 3 runs (96 to 97 atoms): 82 to 1,043 s each on 8 vCPUs (AMD EPYC).", "r²SCAN single point, with a search for lower electronic states, in the DFT code (96 atoms): 746 s on 8 vCPUs (AMD EPYC).", "r²SCAN single point, with a search for lower electronic states, in the DFT code, 7 runs (96 to 168 atoms): 28 to 338 s each on one H100.", "PBEsol stresses of the perfect crystal, for its lattice, in the DFT code (2 atoms): 13 s on 16 vCPUs (AMD EPYC).", "PBEsol single point, with a search for lower electronic states, in the DFT code, 2 runs (96 atoms): 368 to 406 s each on 8 vCPUs (AMD EPYC).", "RPBE stresses of the perfect crystal, for its lattice, in the DFT code (2 atoms): 13 s on 16 vCPUs (AMD EPYC).", "RPBE single point, with a search for lower electronic states, in the DFT code, 2 runs (96 atoms): 480 to 486 s each on 8 vCPUs (AMD EPYC).", "r²SCAN relaxation, 8 runs (168 atoms): 294 to 3,560 s each on 16 vCPUs (AMD EPYC, Intel Xeon, Intel Xeon 6975P-C).", "r²SCAN relaxation, in which at least one calculation stopped for want of memory: 942 s on 16 vCPUs (Intel Xeon).", "r²SCAN relaxation (168 atoms): 518 s on 32 vCPUs (AMD EPYC).", "r²SCAN single point, with a search for lower electronic states, in the DFT code (168 atoms): 2,514 s on 16 vCPUs (AMD EPYC 9755).", "r²SCAN single point, with a search for lower electronic states, in the DFT code, 7 runs (168 atoms): 637 to 1,659 s each on 32 vCPUs (AMD EPYC, Intel Xeon).", "PBEsol single point, with a search for lower electronic states, in the DFT code, 4 runs (168 atoms): 29 to 54 s each on one H100.", "RPBE single point, with a search for lower electronic states, in the DFT code, 4 runs (168 atoms): 28 to 64 s each on one H100.", "r²SCAN relaxation, 8 runs (168 to 169 atoms): 41 to 56 s each on one H100."]}